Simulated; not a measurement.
{"formula": "CsAuPaS3", "space_group": "Cmcm", "property": "Bader charges", "method": {"name": "r²SCAN+rVV10, with Bader's analysis of the density", "program": "our DFT code", "known_error": "In our tests on over 100 crystals, our DFT code's and VASP's mean charges of an element differed by 0.01 e in the median, and by about 0.3 e at most, in perchlorates, where our DFT code's match a calculation with all the electrons."}, "notes": ["A Bader charge is not an oxidation state: in a salt it's usually smaller, and in an alloy it also counts how the atoms share the space.", "Our own script averages the atoms' charges, and gives any maximum of the density on a bond between two like atoms of a non-metal or metalloid to those atoms.", "The values leave out spin–orbit coupling.", "The remaining notes are on the crystal's structure and ground state.", "Few compounds of Pa have been made, so a missing competing phase is likelier than usual.", "A partly filled 5f shell has several states in r²SCAN, and a calculation can end in one that is up to 0.1 eV per atom above the lowest, with another gap and another ranking of the magnetic orders.", "r²SCAN puts the filled 5f levels of protactinium too high and the empty ones too low, so the real gap may be much wider than r²SCAN's.", "With spin–orbit coupling a gap in r²SCAN+rVV10 is usually too narrow, so it needn't be nearer the real one than the gap without.", "r²SCAN+rVV10 can choose the wrong magnetic order, or give one to a crystal that really has none."], "caution": "The crystal's structure or ground state is in some doubt; see the notes after the results.", "structure": {"cell": {"a": 4.13, "b": 15.243, "c": 10.483}, "sites": [["Cs", "4c", 0, 0.2598, 0.25], ["Au", "4c", 0, 0.5543, 0.25], ["Pa", "4a", 0, 0, 0], ["S", "4c", 0, 0.9448, 0.25], ["S", "8f", 0, 0.3809, 0.5393]], "relaxed_in": "r²SCAN+rVV10", "starting_structure": "a guess, made by putting other elements into a known structure and scaling its cell"}, "values": {"mean_charges_e": {"Cs": 0.82, "Au": -0.02, "Pa": 2.2, "S": -1.0}, "mean_basin_volumes_Å3": {"Cs": 35.9, "Au": 22.7, "Pa": 19.9, "S": 28.8}}, "ground_state": {"method": "r²SCAN+rVV10", "program": "our DFT code", "energy_above_hull_meV_per_atom": 114, "magnetic_order": "antiferromagnetic"}, "notes_on_the_results": {"notes": ["The remaining notes are on the crystal's structure and ground state.", "The ground state's moments on protactinium are the spins alone, without the orbital moments that spin–orbit coupling brings. The real moments on protactinium, and their order, may be quite different, or they may vanish."]}, "run_times": {"this_property": ["Our DFT code, r²SCAN+rVV10 single point with Bader charges (24 atoms, 60 k-points, spin-polarised): 3.1 min on 16 vCPUs (Intel Xeon)."]}}